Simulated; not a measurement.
{"film": "amorphous Ga–Zn oxide (Ga:Zn = 2:1)", "defect": "one added F", "series": "Added F atoms in amorphous Ga–Zn oxide (Ga:Zn = 2:1), from site to site", "method": "Plane-wave PAW DFT in our DFT code, at the one k-point (¼, ¼, ¼) and at the film's own fixed lattice. r²SCAN found the structures, with the middle of a smooth cutoff at 330 eV in the searches and then at 540 eV. HSE06, DD-PBE0 and HISS are single points at those structures, at 510 eV. DD-PBE0 has 1/ε∞ = 0.313 of exact exchange, by the film's calculated ε∞, and HISS is a double range-separated hybrid. An even number of electrons was relaxed without spin, and then tested for a lower magnetic state in r²SCAN, but not in the hybrids. \"HSE06, relaxed\" is no single point, but has each structure converged again in HSE06. At each charge DFT relaxed starting structures about the site. Where a first round of those gave a form of the wanted sort, with an even number of electrons, a learned potential proposed more. The lowest form of that sort was taken, which needn't be the lowest in the cell. Where hops were searched, it then settled, step by step, into any lower minimum that it reaches with its charge kept, either over less than 0.2 eV or, if that minimum is no hop away, by a way no higher than its lowest hop. The film wasn't annealed about it. Only the ion F⁻ was searched, between the film's atoms or in the place of an O that it pushes out. The first starts lay within about 3.5 Å of the chosen O, and were followed wherever they relaxed to. A hop moves the defect by over 1.5 Å, or changes which anions are bonded to each other. It keeps its charge all the way, and in r²SCAN has a barrier back of at least 0.15 eV. Ways on which the charge leaves for a band weren't aimed at, and don't count. A move of under 2.5 Å counts only if the ion both loses a metal and gains one. Changing places with an O was hardly searched. A hop may only cross the void that it's in, and leaving that can take several times as much, so the lowest doesn't show how mobile it is. A hop's barrier is r²SCAN's highest saddle over the start, with no zero-point energy or correction for images. Where it has several, those within 0.1 eV of that one were tested too, and some lower ones, as where its prefactor is large. Its rate adds the waiting time over any of them that lengthens the wait by a quarter or more in some method. An untested one may still be the slowest. A rate is along that one way, and counts no time in any minimum but the start. A hop's end may fall further. A single hop may be undone, so these aren't the activation energies of diffusion. Climbing-image nudged elastic bands (NEBs) ran towards the likeliest neighbouring minima. A saddle was sought at each hump, and any that converged was relaxed down both sides, until saddles, or NEBs with no hump, joined the two ends, or a few rounds had run. The lowest hops found are given, with each sort of end in turn. Rates are from harmonic transition-state theory with quantum modes and no thermal expansion, times Skodje and Truhlar's tunnelling factor for a parabolic barrier. A prefactor is one saddle's rate divided by exp(−barrier/kT), so it includes the zero-point energy, which the barrier leaves out. Every method's rate has r²SCAN's prefactor, in which any other mode within 15 cm⁻¹ of zero counts as 15. The modes are the whole cell's, at the lower cutoff. Structures and charges are r²SCAN's. A way that was still unjoined after a few rounds of NEBs was dropped, unless those put it under every joined hop, in which case more were run. In, Ga and Zn count as bonded to O, F or N within 2.65, 2.35 and 2.5 Å, and to Cl within 0.35 more. Two anions are bonded within 2.1 Å, or 2.3 with Cl. A metal's count of O leaves out an added O₂. Its bond to O is broken or made if it passes that length by 0.15 Å on both sides.", "film's_making": "The film is modelled by 8 cubic, periodic and stoichiometric cells of 168 atoms, with no surface and no hydrogen of their own. A learned potential cooled each from a melt, at 10 K/ps from 1,900 to 700 K, at no pressure. r²SCAN relaxed the cells to zero pressure, though a cube keeps a shear stress of about 1 GPa, and aged them: it put a vacancy (neutral, and +2) or a proton at each O, or a hydride beside each metal atom, relaxed, undid that and relaxed again, and kept any form that was over 0.04 eV lower with no O–O or metal–metal bond. A wider search can still find lower ones. A sputtered or ALD film isn't made so, and its structure may differ.", "known_errors": "At 14 sites of seven such defects in two compositions, r²SCAN's search was repeated with about twice the starts and paths. Two, of F and Cl in an O's place, found lower starts and hadn't ended. Of the others' 14 lowest barriers, eight stayed within 0.05 eV, and six fell, by 3 to 23%, so a lower hop is often missed. Converged again in cells four times as large, in r²SCAN at the lower cutoff, 13 barriers moved by 0.06 eV (root mean square; 4% of their mean), and one of them by about 20%. Another, which moves 26 atoms, didn't converge there. At the same structures, 94 r²SCAN barriers, none of them O₂'s, differed in VASP by 0.05 eV (root mean square; 4% of their mean), and the oxide ion's by 9%. Against the RPA at the same structures, 131 barriers of F, Cl, N₂ and the oxide ion differed by 8% in r²SCAN, 4% in HSE06, 5% in DD-PBE0 and 14% in HISS (root mean squares, over their mean of 1.3 eV). These defects' prefactors weren't tested, and nor was the harmonic approximation.", "lab_check": "We know of no measured barrier or rate that is surely this defect's, so these values are unchecked.", "cell": {"atoms": "Ga48 Zn24 O96", "side_Å": 12.79, "film's_density_g/cm³": 5.08}, "site": "cell 5, site 164, an O that was chosen at random, apart from its cell's others", "charges": [{"charge": "−1", "start": {"it_is": "a fluoride ion", "its_anions": [{"atom": "F", "its_metals_(and_how_many_O_each_has)": "Ga at 2.05 Å (4 O), Zn at 2.05 Å (3 O)", "Bader_charge_e": -0.81}]}, "search": "42 relaxations at neighbouring places, 42 NEBs and 47 saddles, some of which may be the same", "hops": [{"hop": "F moves to another place", "its_move_Å": 2.15, "its_metals": {"kept": "none", "lost": "GaZn", "gained": "GaZn"}, "saddles_on_the_way": 2, "film's_change": {"furthest_move": "F by 2.15 Å", "move_over_0.5_Å": "1 F, 3 O and 2 Zn", "bonds_broken": "1 Ga–O and 3 Zn–O", "bonds_made": "1 Ga–O and 2 Zn–O"}, "saddle": {"its_unstable_mode_moves_most": "F", "its_anions": [{"atom": "F", "its_metals_(and_how_many_O_each_has)": "Zn at 2.03 Å (4 O)", "Bader_charge_e": -0.81}], "atoms_within_3.5_Å_of_the_moving_F_xyz": "F 0.00 0.00 0.00; Zn 1.83 0.53 0.70; Ga -0.40 -0.17 2.34; Ga -1.20 -1.50 -1.51; O 1.32 -0.83 2.04; O -2.36 -1.04 -0.12; O 1.30 2.39 0.49; O -0.42 -2.85 -0.45; O 0.34 1.61 -2.57; O -1.96 0.81 2.20; O 2.89 0.37 -0.99; Ga 0.80 2.75 -1.21; Zn 1.23 -0.02 -3.06; O -0.65 -0.89 -3.15; Zn -1.86 -2.67 0.94; O -1.41 -1.72 2.69", "imaginary_wavenumber_cm⁻¹": 157}, "end": {"it_is": "a fluoride ion", "its_anions": [{"atom": "F", "its_metals_(and_how_many_O_each_has)": "Ga at 1.91 Å (4 O), Zn at 2.08 Å (4 O)", "Bader_charge_e": -0.79}]}, "end_over_the_start_eV": {"r²SCAN": 0.68, "HSE06": 0.64, "DD-PBE0": 0.6, "HISS": 0.5, "HSE06, relaxed": 0.64}, "barrier_eV": {"r²SCAN": 0.87, "HSE06": 0.87, "DD-PBE0": 0.86, "HISS": 0.78, "HSE06, relaxed": 0.87}, "barrier's_range_across_methods": {"eV": 0.1, "percent_of_their_mean": 11}, "zero-point_change_eV": 0.02, "rates": {"100 °C": {"prefactor_THz": 0.28, "log10_of_the_rate_per_second": {"r²SCAN": -0.4, "HSE06": -0.3, "DD-PBE0": -0.2, "HISS": 0.9, "HSE06, relaxed": -0.4}, "range_in_decades": 1.3}, "250 °C": {"prefactor_THz": 0.32, "log10_of_the_rate_per_second": {"r²SCAN": 3.1, "HSE06": 3.1, "DD-PBE0": 3.2, "HISS": 4.0, "HSE06, relaxed": 3.1}, "range_in_decades": 0.9}, "400 °C": {"prefactor_THz": 0.35, "log10_of_the_rate_per_second": {"r²SCAN": 5.0, "HSE06": 5.0, "DD-PBE0": 5.1, "HISS": 5.7, "HSE06, relaxed": 5.0}, "range_in_decades": 0.7}}}, {"hop": "F moves to another place", "its_move_Å": 3.51, "its_metals": {"kept": "Ga", "lost": "Zn", "gained": "Zn"}, "saddles_on_the_way": 5, "film's_change": {"furthest_move": "F by 3.51 Å", "move_over_0.5_Å": "1 F, 7 O and 7 Zn", "bonds_broken": "1 Ga–O and 7 Zn–O", "bonds_made": "1 Ga–O and 7 Zn–O"}, "saddle": {"its_unstable_mode_moves_most": "F", "its_anions": [{"atom": "F", "its_metals_(and_how_many_O_each_has)": "Ga at 1.78 Å (3 O)", "Bader_charge_e": -0.77}], "atoms_within_3.5_Å_of_the_moving_F_xyz": "F 0.00 0.00 0.00; Ga 0.19 -1.68 -0.55; O 1.49 1.47 -1.54; O -1.61 -1.35 1.55; Ga -2.58 0.00 0.83; O -1.95 1.75 0.92; O 1.23 -1.47 -2.09; O 0.80 -2.79 0.78; Ga 1.79 2.49 -0.03; O -1.28 -2.63 -1.15; Zn 2.72 -0.01 -1.87; O -3.34 -0.44 -0.79; O 2.32 2.04 1.64", "imaginary_wavenumber_cm⁻¹": 82}, "end": {"it_is": "a fluoride ion", "its_anions": [{"atom": "F", "its_metals_(and_how_many_O_each_has)": "Ga at 2.03 Å (4 O), Zn at 2.08 Å (4 O)", "Bader_charge_e": -0.81}]}, "end_over_the_start_eV": {"r²SCAN": 0.77, "HSE06": 0.74, "DD-PBE0": 0.71, "HISS": 0.68, "HSE06, relaxed": 0.74}, "barrier_eV": {"r²SCAN": 1.4, "HSE06": 1.32, "DD-PBE0": 1.29, "HISS": 1.26, "HSE06, relaxed": 1.33}, "barrier's_range_across_methods": {"eV": 0.14, "percent_of_their_mean": 10}, "zero-point_change_eV": 0.04, "rates": {"100 °C": {"prefactor_THz": 0.046, "log10_of_the_rate_per_second": {"r²SCAN": -8.2, "HSE06": -7.2, "DD-PBE0": -6.8, "HISS": -6.4, "HSE06, relaxed": -7.3}, "range_in_decades": 1.8}, "250 °C": {"prefactor_THz": 0.054, "log10_of_the_rate_per_second": {"r²SCAN": -2.7, "HSE06": -2.0, "DD-PBE0": -1.7, "HISS": -1.4, "HSE06, relaxed": -2.0}, "range_in_decades": 1.3}, "400 °C": {"prefactor_THz": 0.059, "log10_of_the_rate_per_second": {"r²SCAN": 0.3, "HSE06": 0.9, "DD-PBE0": 1.1, "HISS": 1.3, "HSE06, relaxed": 0.8}, "range_in_decades": 1.0}}, "notes": ["Much of the cell rearranges on the way, so its barrier and prefactor may depend strongly on the cell's size."]}], "barriers_of_the_other_hops_that_were_found,_in_r²SCAN_at_the_lower_cutoff_eV": [1.59, 1.75, 1.83, 2.02, 2.18, 2.21, 2.46, 2.65], "notes": ["While its hops were searched, it settled 0.46 eV under the first search's lowest form, in r²SCAN, and they start from there."]}], "note_on_the_runs": "A run of rough relaxations has up to four, with the time of all and the steps of the longest.", "run_times": ["rough r²SCAN relaxations of a search, in our DFT code, 12 runs (169 atoms): 119 to 1,353 s each on 4 vCPUs (AMD EPYC, AMD EPYC 9755, Intel Xeon).", "rough r²SCAN bands, with their saddles and descents, in our DFT code, 42 runs (169 atoms): 213 to 3,681 s each on 4 vCPUs (AMD EPYC, AMD EPYC 9755, Intel Xeon).", "r²SCAN saddle search and single point, in our DFT code, 2 runs (169 atoms): 271 to 272 s each on 8 vCPUs (AMD EPYC).", "single points in HSE06, DD-PBE0, HISS, with the search for lower states, in our DFT code, 4 runs (169 atoms): 38 to 44 s each on one H100.", "HSE06 saddle search and single point, in our DFT code, 2 runs (169 atoms): 24 to 27 s each on one H100.", "r²SCAN relaxation and single point, in our DFT code, 2 runs (169 atoms): 161 to 263 s each on 8 vCPUs (AMD EPYC, AMD EPYC 9755).", "HSE06 relaxation and single point, in our DFT code, 2 runs (169 atoms): 21 s each on one H100.", "the whole cell's rough r²SCAN force constants, by finite differences, in our DFT code, 3 runs (169 atoms): 214 to 230 s each on one H100."]}